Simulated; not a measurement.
{"material": "P4₂/mnm MgF₂(100) on P2₁3 RuSi(100)", "family": "junctions of semiconductors and insulators", "design": {"substrate": "RuSi", "film": "MgF2", "fit": 1}, "method": "One abrupt interface between two stoichiometric slabs in vacuum, at 0 K, with the film strained to the substrate. Indices are on the axes of each space group's standard setting. Each crystal was relaxed beforehand in r²SCAN+rVV10 in VASP. The learned potential PET-MAD ranked its faces and endings, and with D3 chose the arrangement, and but for magnetic metals and some other magnets set the film's thinning and inner displacements and each slab's far face, which DFT holds as they are. r²SCAN+rVV10 in our DFT code (PAW, 480 eV, dipole correction) relaxed up to 6 Å on each side of the interface, and the same atoms of each slab alone, for up to three pairs of endings. The values are those of the pair with the highest work of separation less the cost of its two cuts, which is the potential's less what the bare slabs gain in DFT. Band edges are those of the unstrained bulk crystals in HSE06, plus any spin–orbit shift from r²SCAN in VASP, lined up by the atoms' potentials in each slab's middle, and followed to the interface along any field there.", "check_against_measurements": {"summary": "The valence offsets were compared with published measurements on 103 pairs, whatever face was measured, and the conduction offsets on 40, many of them derived from measured gaps. They were 0.91 and 0.93 eV off (root mean square). Half of the valence offsets were within 0.38 eV, but 19 missed by over 1 eV, and the worst by 3.9 eV. Sorted afterwards, those with a face that is said to be made neutral by a partly filled plane, or with a warning of a field, did no better than predicting no change, and those with a gap of over 6 eV were about 1.2 eV off. The work and the dipole are unchecked. About a fifth of the library was added after this comparison: most of its magnets, ordered alloys and semimetals, every crystal of over 24 atoms, and those with Pr, Nd or a noble gas.", "properties": {"valence offset": {"bar": "missed, with a mean error in a change of 0.92 eV, against a bar of 0.35 and 1.76 for predicting no change", "least_change_taken_as_resolved": "0.95 eV"}, "conduction offset": {"bar": "missed, with a mean error in a change of 0.70 eV, against a bar of 0.35 and 1.42 for predicting no change", "least_change_taken_as_resolved": "0.95 eV"}}}, "warnings": ["Nothing tests how far the two crystals would react in time, or whether this interface could be grown. Other faces, endings or oxygen contents can give very different values."], "caution": "Some of these results are doubtful; see the notes after them.", "substrate": {"formula": "RuSi", "space_group": "P2_13", "lattice_lengths_A": [4.701, 4.701, 4.701], "face": "(100)", "cells_in_the_ending": 1, "outer_planes_before_relaxing": "RuSi, RuSi at 1.1 Å, RuSi at 2.4 Å", "on_the_relaxed_bare_face": "each element's outermost atom lies at a depth of 0.0 Å for Ru and 0.0 Å for Si", "hse06_gap_eV": 0.7, "r2scan_rvv10_gap_without_spin_orbit_coupling_eV": 0.3, "spin_orbit_coupling_included": true, "bare_ionisation_energy_eV": 4.96, "bare_electron_affinity_eV": 4.27}, "film": {"formula": "MgF2", "space_group": "P4_2/mnm", "lattice_lengths_A": [4.586, 4.586, 3.027], "face": "(100)", "cells_in_the_ending": 1, "outer_planes_before_relaxing": "F, Mg at 0.9 Å, F at 1.8 Å, F at 2.3 Å", "on_the_relaxed_bare_face": "each element's outermost atom lies at a depth of 0.0 Å for F and 0.9 Å for Mg", "note": "The lattice lengths are the unstrained crystal's, and the bare levels the strained film's.", "hse06_gap_eV": 9.63, "r2scan_rvv10_gap_without_spin_orbit_coupling_eV": 8.14, "spin_orbit_coupling_included": false, "bare_ionisation_energy_eV": 11.46, "bare_electron_affinity_eV": 1.83}, "fit": "3 cells of MgF₂(100) on 2 of RuSi(100), with [010] along [010], in 44.2 Å² and 152 atoms; the film is strained by +3.5% and +2.5% in the plane and −3.1% along its normal", "values": {"valence_offset_eV": -6.36, "conduction_offset_eV": 2.58, "work_of_separation_J_per_m2": 0.54, "shortest_distance_across_A": 2.26, "interface_dipole_eV": 0.14, "alignment": "straddling (type I), with the lower conduction edge in RuSi and the higher valence edge in RuSi"}, "standard_errors": {}, "definitions": {"valence_offset_eV": "The film's valence edge less the substrate's.", "conduction_offset_eV": "The film's conduction edge less the substrate's.", "work_of_separation_J_per_m2": "The energy to part the interface into two relaxed slabs, with the film still strained.", "shortest_distance_across_A": "The shortest distance between an atom of the substrate and one of the film.", "interface_dipole_eV": "How far joining raises the film's levels against the substrate's, from where a common vacuum level puts them."}, "search": ["the learned potential PET-MAD, with D3's dispersion, relaxed 32 placings, and has a work of separation of 0.65 J/m² for this one", "RuSi ends, before relaxing and in one cell of its face, in RuSi, RuSi at 1.1 Å, RuSi at 2.4 Å", "MgF₂ ends, before relaxing and in one cell of its face, in F, Mg at 0.9 Å, F at 1.8 Å, F at 2.3 Å"], "other_endings": [], "bonding": "shortest distance across 2.26 Å (F–Ru, the film's atom first); contacts within 1.17 times their covalent radii and 0.7 Å of both atoms' shortest: F–Ru 4.5 per nm² at 2.26–2.33 Å", "structure": {"cell_A": [[4.701, 0.0, 0.0], [0.0, 9.402, 0.0], [0.0, 0.0, 56.0]], "symbols": "Ru Si Si Ru Ru Si Si Ru Ru Si Si Ru Ru Si Si Ru Ru Si Si Ru Ru Si Si Ru Ru Si Si Ru Ru Si Si Ru Ru Si Si Ru Ru Si Si Ru Ru Si Si Ru Ru Si Si Ru Ru Si Si Ru Ru Si Si Ru Ru Si Si Ru Ru Si Si Ru Ru Si Si Ru Ru Si Si Ru Ru Si Si Ru Ru Si Si Ru F Mg F F Mg F F Mg F F Mg F F Mg F F Mg F F Mg F F Mg F F Mg F F Mg F F Mg F F Mg F F Mg F F Mg F F Mg F F Mg F F Mg F F Mg F F Mg F F Mg F F Mg F F Mg F F Mg F F Mg F", "substrate_atoms": 80, "positions_from_the_learned_potential_A": [[0.49, 2.01, 7.31], [2.88, 2.8, 7.34], [0.42, 4.34, 8.04], [2.85, 0.48, 8.19], [1.84, 2.91, 9.52], [4.28, 1.94, 9.53], [1.95, 0.43, 10.4], [4.15, 4.15, 10.54], [0.55, 1.79, 11.76], [2.77, 2.77, 11.92], [0.41, 4.29, 12.74], [2.92, 0.56, 12.89], [1.79, 2.92, 14.11], [4.29, 1.94, 14.26], [1.94, 0.41, 15.09], [4.14, 4.14, 15.24], [0.56, 1.79, 16.46], [2.76, 2.76, 16.61], [0.41, 4.29, 17.44], [2.92, 0.56, 17.59], [1.79, 2.92, 18.81], [4.29, 1.94, 18.96], [1.94, 0.41, 19.79], [4.14, 4.14, 19.94], [0.56, 1.79, 21.16], [2.76, 2.76, 21.31], [0.41, 4.29, 22.14], [2.92, 0.56, 22.29], [1.79, 2.92, 23.51], [4.29, 1.94, 23.66], [1.94, 0.42, 24.49], [4.15, 4.13, 24.63], [0.56, 1.8, 25.86], [2.74, 2.8, 26.01], [0.38, 4.28, 26.89], [2.88, 0.59, 26.91], [1.84, 2.85, 28.22], [4.28, 1.99, 28.39], [1.83, 0.47, 29.07], [4.17, 4.44, 29.12], [0.49, 6.71, 7.31], [2.88, 7.5, 7.34], [0.42, 9.04, 8.04], [2.85, 5.18, 8.19], [1.84, 7.62, 9.52], [4.28, 6.64, 9.53], [1.95, 5.13, 10.4], [4.15, 8.85, 10.54], [0.55, 6.49, 11.76], [2.77, 7.47, 11.92], [0.41, 8.99, 12.74], [2.92, 5.27, 12.89], [1.79, 7.62, 14.11], [4.29, 6.64, 14.26], [1.94, 5.11, 15.09], [4.14, 8.84, 15.24], [0.56, 6.49, 16.46], [2.76, 7.46, 16.61], [0.41, 8.99, 17.44], [2.92, 5.27, 17.59], [1.79, 7.62, 18.81], [4.29, 6.64, 18.96], [1.94, 5.11, 19.79], [4.14, 8.84, 19.94], [0.56, 6.49, 21.16], [2.76, 7.46, 21.31], [0.41, 8.99, 22.14], [2.92, 5.27, 22.29], [1.79, 7.62, 23.51], [4.29, 6.64, 23.66], [1.93, 5.11, 24.47], [4.15, 8.85, 24.64], [0.53, 6.49, 25.84], [2.73, 7.49, 25.97], [0.39, 9.01, 26.91], [2.84, 5.26, 26.84], [1.85, 7.55, 28.17], [4.28, 6.7, 28.29], [1.81, 5.21, 29.01], [4.19, 9.0, 29.15], [2.36, 0.04, 48.69], [2.93, 1.61, 47.73], [4.0, 0.05, 46.88], [1.58, 1.61, 46.33], [0.65, 0.04, 45.45], [4.43, 1.61, 44.57], [2.09, 0.04, 44.1], [3.0, 1.61, 43.21], [3.92, 0.04, 42.33], [1.57, 1.61, 41.86], [0.65, 0.04, 40.99], [4.44, 1.61, 40.11], [2.08, 0.05, 39.64], [3.0, 1.61, 38.77], [3.92, 0.04, 37.89], [1.57, 1.61, 37.42], [0.65, 0.04, 36.54], [4.43, 1.6, 35.67], [2.05, 0.04, 35.12], [3.02, 1.6, 34.32], [3.98, 0.02, 33.47], [1.74, 1.6, 32.82], [0.62, 0.08, 32.06], [4.47, 1.65, 31.34], [2.36, 3.18, 48.69], [2.93, 4.74, 47.73], [4.0, 3.18, 46.88], [1.58, 4.75, 46.33], [0.65, 3.18, 45.45], [4.43, 4.75, 44.57], [2.09, 3.18, 44.1], [3.0, 4.75, 43.21], [3.92, 3.18, 42.33], [1.57, 4.74, 41.86], [0.65, 3.18, 40.99], [4.44, 4.75, 40.11], [2.08, 3.18, 39.64], [3.0, 4.75, 38.77], [3.92, 3.18, 37.89], [1.57, 4.74, 37.42], [0.65, 3.18, 36.54], [4.42, 4.76, 35.66], [2.03, 3.18, 35.12], [3.01, 4.76, 34.3], [3.99, 3.19, 33.53], [1.71, 4.76, 32.77], [0.63, 3.15, 32.15], [4.45, 4.66, 31.31], [2.36, 6.31, 48.69], [2.93, 7.88, 47.73], [4.0, 6.31, 46.88], [1.58, 7.88, 46.33], [0.65, 6.31, 45.45], [4.43, 7.88, 44.57], [2.09, 6.31, 44.1], [3.0, 7.88, 43.21], [3.92, 6.31, 42.33], [1.57, 7.88, 41.86], [0.65, 6.31, 40.99], [4.44, 7.88, 40.11], [2.08, 6.32, 39.64], [3.0, 7.88, 38.77], [3.92, 6.31, 37.89], [1.57, 7.88, 37.42], [0.65, 6.31, 36.54], [4.42, 7.87, 35.66], [2.04, 6.31, 35.12], [3.0, 7.88, 34.29], [3.96, 6.33, 33.42], [1.68, 7.88, 32.76], [0.59, 6.32, 32.01], [4.53, 7.92, 31.13]], "relaxed_positions_A": [[0.49, 2.01, 7.31], [2.88, 2.8, 7.34], [0.42, 4.34, 8.04], [2.85, 0.48, 8.19], [1.84, 2.91, 9.52], [4.28, 1.94, 9.53], [1.95, 0.43, 10.4], [4.15, 4.15, 10.54], [0.55, 1.79, 11.76], [2.77, 2.77, 11.92], [0.41, 4.29, 12.74], [2.92, 0.56, 12.89], [1.79, 2.92, 14.11], [4.29, 1.94, 14.26], [1.94, 0.41, 15.09], [4.14, 4.14, 15.24], [0.56, 1.79, 16.46], [2.76, 2.76, 16.61], [0.41, 4.29, 17.44], [2.92, 0.56, 17.59], [1.79, 2.92, 18.81], [4.29, 1.94, 18.96], [1.94, 0.41, 19.79], [4.14, 4.14, 19.94], [0.56, 1.79, 21.16], [2.76, 2.76, 21.31], [0.41, 4.29, 22.14], [2.92, 0.56, 22.29], [1.79, 2.92, 23.51], [4.29, 1.94, 23.66], [1.93, 0.41, 24.5], [4.15, 4.13, 24.63], [0.55, 1.8, 25.85], [2.74, 2.79, 26.02], [0.42, 4.3, 26.9], [2.89, 0.58, 26.91], [1.81, 2.82, 28.23], [4.26, 1.99, 28.41], [1.85, 0.41, 29.09], [4.22, 4.43, 29.16], [0.49, 6.71, 7.31], [2.88, 7.5, 7.34], [0.42, 9.04, 8.04], [2.85, 5.18, 8.19], [1.84, 7.62, 9.52], [4.28, 6.64, 9.53], [1.95, 5.13, 10.4], [4.15, 8.85, 10.54], [0.55, 6.49, 11.76], [2.77, 7.47, 11.92], [0.41, 8.99, 12.74], [2.92, 5.27, 12.89], [1.79, 7.62, 14.11], [4.29, 6.64, 14.26], [1.94, 5.11, 15.09], [4.14, 8.84, 15.24], [0.56, 6.49, 16.46], [2.76, 7.46, 16.61], [0.41, 8.99, 17.44], [2.92, 5.27, 17.59], [1.79, 7.62, 18.81], [4.29, 6.64, 18.96], [1.94, 5.11, 19.79], [4.14, 8.84, 19.94], [0.56, 6.49, 21.16], [2.76, 7.46, 21.31], [0.41, 8.99, 22.14], [2.92, 5.27, 22.29], [1.79, 7.62, 23.51], [4.29, 6.64, 23.66], [1.93, 5.11, 24.49], [4.15, 8.84, 24.64], [0.54, 6.49, 25.83], [2.74, 7.49, 25.99], [0.41, 9.02, 26.91], [2.87, 5.26, 26.86], [1.81, 7.53, 28.17], [4.24, 6.7, 28.31], [1.89, 5.14, 29.04], [4.2, 9.0, 29.19], [2.36, 0.05, 48.75], [2.93, 1.62, 47.79], [4.0, 0.05, 46.93], [1.58, 1.62, 46.39], [0.64, 0.05, 45.51], [4.43, 1.62, 44.63], [2.08, 0.05, 44.16], [3.0, 1.62, 43.27], [3.91, 0.05, 42.39], [1.57, 1.62, 41.92], [0.65, 0.05, 41.05], [4.43, 1.62, 40.17], [2.08, 0.06, 39.7], [3.0, 1.62, 38.82], [3.91, 0.05, 37.95], [1.57, 1.62, 37.48], [0.65, 0.05, 36.6], [4.42, 1.61, 35.76], [2.05, 0.05, 35.2], [3.04, 1.62, 34.36], [3.99, 0.03, 33.58], [1.73, 1.62, 32.91], [0.62, 0.08, 32.14], [4.44, 1.64, 31.44], [2.36, 3.19, 48.75], [2.93, 4.75, 47.79], [4.0, 3.19, 46.93], [1.58, 4.75, 46.39], [0.64, 3.19, 45.51], [4.43, 4.75, 44.63], [2.08, 3.19, 44.16], [3.0, 4.76, 43.27], [3.91, 3.19, 42.39], [1.57, 4.75, 41.92], [0.65, 3.19, 41.05], [4.43, 4.76, 40.17], [2.08, 3.19, 39.7], [3.0, 4.76, 38.82], [3.91, 3.19, 37.95], [1.57, 4.75, 37.48], [0.65, 3.19, 36.6], [4.41, 4.77, 35.74], [2.05, 3.19, 35.2], [3.01, 4.76, 34.34], [4.01, 3.2, 33.61], [1.68, 4.77, 32.86], [0.62, 3.16, 32.18], [4.4, 4.68, 31.4], [2.36, 6.32, 48.75], [2.93, 7.89, 47.79], [4.0, 6.32, 46.93], [1.58, 7.89, 46.39], [0.64, 6.32, 45.51], [4.43, 7.89, 44.63], [2.08, 6.32, 44.16], [3.0, 7.89, 43.27], [3.91, 6.32, 42.39], [1.57, 7.88, 41.92], [0.65, 6.32, 41.05], [4.43, 7.89, 40.17], [2.08, 6.32, 39.7], [3.0, 7.89, 38.82], [3.91, 6.32, 37.95], [1.57, 7.88, 37.48], [0.65, 6.32, 36.6], [4.41, 7.88, 35.74], [2.05, 6.32, 35.2], [3.0, 7.88, 34.35], [3.97, 6.34, 33.51], [1.66, 7.87, 32.87], [0.56, 6.33, 32.06], [4.48, 7.96, 31.25]], "largest_force_eV_per_A": 0.052}, "notes_on_the_results": {"warnings": ["Alone, the slab of RuSi has states deep in its gap, as a face that isn't fully reconstructed does. Its bare levels, the dipole and the work may therefore be far from a real surface's, and so may the line-up where the crystals hardly bond.", "The joined cell has next to no gap in r²SCAN, so the offsets depend on how the states there are filled."]}, "run_times": ["structure search with the learned potential PET-MAD and D3 (152 atoms): 300 s on 16 vCPUs (AMD EPYC).", "r²SCAN+rVV10 potentials and edges of a bulk crystal in our DFT code, 2 runs (6 to 8 atoms): 3 to 6 s each on 16 vCPUs (AMD EPYC).", "HSE06 band edges of a bulk crystal in our DFT code, 2 runs (6 to 8 atoms): 5 to 9 s each on 16 vCPUs (AMD EPYC, Intel Xeon).", "r²SCAN+rVV10 relaxation of a slab in our DFT code, 3 runs (72 to 152 atoms): 34 to 637 s each on 16 vCPUs (AMD EPYC).", "r²SCAN+rVV10 single point of a slab in our DFT code, 3 runs (72 to 152 atoms): 20 to 149 s each on 16 vCPUs (AMD EPYC, Intel Xeon)."]}